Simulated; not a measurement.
{"material": "Pnma LaInO₃(100) on Fd-3m Co₃O₄(110)", "family": "junctions of semiconductors and insulators", "design": {"substrate": "Co3O4", "film": "LaInO3", "fit": 1}, "method": "One abrupt interface between two stoichiometric slabs in vacuum, at 0 K, with the film strained to the substrate. Indices are on the axes of each space group's standard setting. Each crystal was relaxed beforehand in r²SCAN+rVV10 in VASP. The learned potential PET-MAD ranked its faces and endings, and with D3 chose the arrangement, and but for magnetic metals and some other magnets set the film's thinning and inner displacements and each slab's far face, which DFT holds as they are. r²SCAN+rVV10 in our DFT code (PAW, 480 eV, dipole correction) relaxed up to 6 Å on each side of the interface, and the same atoms of each slab alone, for up to three pairs of endings. The values are those of the pair with the highest work of separation less the cost of its two cuts, which is the potential's less what the bare slabs gain in DFT. Band edges are those of the unstrained bulk crystals in HSE06, plus any spin–orbit shift from r²SCAN in VASP, lined up by the atoms' potentials in each slab's middle, and followed to the interface along any field there.", "check_against_measurements": {"summary": "The valence offsets were compared with published measurements on 103 pairs, whatever face was measured, and the conduction offsets on 40, many of them derived from measured gaps. They were 0.91 and 0.93 eV off (root mean square). Half of the valence offsets were within 0.38 eV, but 19 missed by over 1 eV, and the worst by 3.9 eV. Sorted afterwards, those with a face that is said to be made neutral by a partly filled plane, or with a warning of a field, did no better than predicting no change, and those with a gap of over 6 eV were about 1.2 eV off. The work and the dipole are unchecked. About a fifth of the library was added after this comparison: most of its magnets, ordered alloys and semimetals, every crystal of over 24 atoms, and those with Pr, Nd or a noble gas.", "properties": {"valence offset": {"bar": "missed, with a mean error in a change of 0.92 eV, against a bar of 0.35 and 1.76 for predicting no change", "least_change_taken_as_resolved": "0.95 eV"}, "conduction offset": {"bar": "missed, with a mean error in a change of 0.70 eV, against a bar of 0.35 and 1.42 for predicting no change", "least_change_taken_as_resolved": "0.95 eV"}}}, "known_limit": "Our DFT code often warns that a k-mesh, which is shifted off Γ, lacks the crystal's symmetry. For 107 bulk crystals with that warning, the HSE06 gaps were within 0.1 eV of VASP's. Its effect on the slabs is untested.", "warnings": ["HSE06 can miss a magnet's gap by over 1 eV. It makes those of iron(III)'s and chromium(III)'s oxides too wide, and those of manganese(II)'s compounds too narrow.", "Nothing tests how far the two crystals would react in time, or whether this interface could be grown. Other faces, endings or oxygen contents can give very different values."], "caution": "Some of these results are doubtful; see the notes after them.", "substrate": {"formula": "Co3O4", "space_group": "Fd-3m", "lattice_lengths_A": [8.024, 8.024, 8.024], "face": "(110)", "cells_in_the_ending": 1, "outer_planes_before_relaxing": "CoO₂, Co₄O₄ at 1.6 Å, Co₂O₄ at 3.0 Å (the cut goes through a plane of Co₂O₄, and leaves it partly filled, with CoO₂)", "on_the_relaxed_bare_face": "each element's outermost atom lies at a depth of 0.0 Å for O and 0.2 Å for Co", "space_group_note": "The group is that without the spins. The cell was relaxed in a magnetic order of lower symmetry.", "hse06_gap_eV": 3.2, "r2scan_rvv10_gap_without_spin_orbit_coupling_eV": 1.04, "spin_orbit_coupling_included": false, "bare_ionisation_energy_eV": 7.04, "bare_electron_affinity_eV": 3.84}, "film": {"formula": "LaInO3", "space_group": "Pnma", "lattice_lengths_A": [5.941, 8.227, 5.723], "face": "(100)", "cells_in_the_ending": 1, "outer_planes_before_relaxing": "O₂, LaO at 0.9 Å, In₂O at 1.3 Å, La at 1.5 Å", "on_the_relaxed_bare_face": "each element's outermost atom lies at a depth of 0.0 Å for O, 0.6 Å for La and 0.9 Å for In", "note": "The lattice lengths are the unstrained crystal's, and the bare levels the strained film's.", "hse06_gap_eV": 4.35, "r2scan_rvv10_gap_without_spin_orbit_coupling_eV": 3.51, "spin_orbit_coupling_included": true, "bare_ionisation_energy_eV": 6.92, "bare_electron_affinity_eV": 2.57}, "fit": "1 cell of LaInO₃(100) on 1 of Co₃O₄(110), with [001] along [1-10], in 45.5 Å² and 182 atoms; the film is strained by −0.9% and −2.5% in the plane and +1.7% along its normal", "values": {"valence_offset_eV": -1.17, "conduction_offset_eV": -0.03, "work_of_separation_J_per_m2": 2.78, "shortest_distance_across_A": 1.85, "interface_dipole_eV": -1.29, "alignment": "between types I and II, as the two conduction edges are nearly level"}, "standard_errors": {}, "definitions": {"valence_offset_eV": "The film's valence edge less the substrate's.", "conduction_offset_eV": "The film's conduction edge less the substrate's.", "work_of_separation_J_per_m2": "The energy to part the interface into two relaxed slabs, with the film still strained.", "shortest_distance_across_A": "The shortest distance between an atom of the substrate and one of the film.", "interface_dipole_eV": "How far joining raises the film's levels against the substrate's, from where a common vacuum level puts them."}, "search": ["the learned potential PET-MAD, with D3's dispersion, relaxed 32 placings, and has a work of separation of 2.32 J/m² for this one", "Co₃O₄ ends, before relaxing and in one cell of its face, in CoO₂, Co₄O₄ at 1.6 Å, Co₂O₄ at 3.0 Å (the cut goes through a plane of Co₂O₄, and leaves it partly filled, with CoO₂)", "LaInO₃ ends, before relaxing and in one cell of its face, in O₂, LaO at 0.9 Å, In₂O at 1.3 Å, La at 1.5 Å", "the potential has no spin, and was given Ni in place of Co", "in the search, magnetic Co₃O₄ kept its bulk's structure throughout"], "other_endings": [], "bonding": "shortest distance across 1.85 Å (O–Co, the film's atom first); contacts within 1.17 times their covalent radii and 0.7 Å of both atoms' shortest: O–Co 8.8 per nm² at 1.85–2.11 Å, In–O 4.4 per nm² at 2.11–2.12 Å, La–O 4.4 per nm² at 2.42–2.70 Å", "magnetism": ["bulk Co₃O₄ is antiferromagnetic, with 2.5 µB on Co, which came lowest from 2 collinear starts in VASP's r²SCAN before it was relaxed, by 16 meV for each magnetic atom; longer and non-collinear orders weren't tried, and the real crystal's may differ", "in our DFT code's spheres, which differ from VASP's, its magnetic atoms nearest the interface have 2.3 to 2.4 µB on Co, against 2.2 to 2.3 µB on Co at the bare face; inside the slab they have 2.3 µB on Co", "Co₃O₄'s cells are counted as magnetic ones, and its slab's moments needn't cancel", "with spins started as in the bulk, the joined cell has 4.0 µB, and its parts 4.0"], "moments_of_the_structures_atoms_bohr_magnetons": [0.51, 2.57, 0.15, 2.6, -2.31, -0.2, -0.2, 0.06, 0.22, 0.06, 0.22, -0.09, 0.08, 0.1, -0.01, 0.07, -0.05, 2.33, -2.32, 0.0, 0.0, -0.05, 0.05, -0.05, 0.05, -0.05, 0.05, 0.0, -0.0, 0.05, -0.05, 2.33, -2.33, 0.0, 0.0, -0.05, 0.05, -0.05, 0.05, -0.05, 0.05, 0.0, 0.0, 0.05, -0.05, 2.33, -2.33, 0.0, 0.0, -0.05, 0.05, -0.05, 0.05, -0.05, 0.05, -0.0, 0.0, 0.05, -0.05, 2.33, -2.33, 0.0, 0.0, -0.05, 0.05, -0.05, 0.05, -0.05, 0.05, 0.0, 0.0, 0.05, -0.05, 2.33, -2.33, 0.0, 0.0, -0.05, 0.05, -0.05, 0.05, -0.05, 0.05, -0.0, 0.0, 0.05, -0.05, 2.33, -2.32, 0.01, -0.0, -0.05, 0.05, -0.05, 0.04, -0.05, 0.04, -0.04, 0.0, 0.05, -0.04, 2.26, -2.41, -0.0, 0.0, -0.14, 0.09, -0.02, 0.06, -0.01, 0.14, 0.05, -0.0, 0.0, -0.0, 0.0, 0.0, -0.0, 0.0, -0.0, -0.0, -0.0, 0.0, -0.0, -0.0, -0.0, -0.0, -0.0, -0.0, -0.0, -0.0, 0.0, 0.0, -0.0, -0.0, 0.0, 0.0, 0.0, 0.0, 0.0, -0.0, -0.0, 0.0, 0.0, 0.0, 0.0, -0.0, -0.0, 0.0, 0.0, -0.0, 0.0, 0.0, -0.0, 0.0, 0.0, -0.0, 0.0, -0.0, 0.0, 0.0, 0.0, 0.0, -0.0, -0.0, 0.0, 0.0, 0.0, -0.0, -0.0, -0.0, 0.0, 0.0, -0.0, -0.0, -0.0, -0.0, 0.0, 0.02, -0.0, -0.07, -0.02], "structure": {"cell_A": [[5.674, 0.0, 0.0], [0.0, 8.024, 0.0], [0.0, 0.0, 57.6]], "symbols": "O Co O Co Co Co Co O O O O O O Co Co O O Co Co Co Co O O O O O O Co Co O O Co Co Co Co O O O O O O Co Co O O Co Co Co Co O O O O O O Co Co O O Co Co Co Co O O O O O O Co Co O O Co Co Co Co O O O O O O Co Co O O Co Co Co Co O O O O O O Co Co O O Co Co Co Co O O O O O Co O O O La O In In O La O O O O La O In In O La O O O O La O In In O La O O O O La O In In O La O O O O La O In In O La O O O O La O In In O La O O O O La O In In O La O O", "substrate_atoms": 112, "positions_from_the_learned_potential_A": [[0.0, 0.9, 7.04], [0.0, 7.02, 7.18], [0.0, 5.12, 7.33], [0.0, 2.01, 8.6], [2.84, 0.0, 8.6], [4.26, 5.01, 8.6], [1.42, 5.01, 8.6], [1.27, 6.92, 8.6], [1.56, 3.11, 8.6], [4.4, 6.92, 8.6], [4.11, 3.11, 8.6], [0.0, 5.12, 9.87], [2.84, 4.91, 9.87], [2.84, 3.01, 10.02], [0.0, 7.02, 10.02], [0.0, 0.9, 10.17], [2.84, 1.11, 10.17], [2.84, 6.02, 11.44], [0.0, 4.01, 11.44], [1.42, 1.0, 11.44], [4.26, 1.0, 11.44], [4.11, 2.91, 11.44], [4.4, 7.12, 11.44], [1.56, 2.91, 11.44], [1.27, 7.12, 11.44], [2.84, 1.11, 12.71], [0.0, 0.9, 12.71], [5.67, 7.02, 12.86], [2.84, 3.01, 12.86], [2.84, 4.91, 13.0], [0.0, 5.12, 13.0], [0.0, 2.01, 14.27], [2.84, 0.0, 14.27], [4.26, 5.01, 14.27], [1.42, 5.01, 14.27], [1.27, 6.92, 14.27], [1.56, 3.11, 14.27], [4.4, 6.92, 14.27], [4.11, 3.11, 14.27], [5.67, 5.12, 15.55], [2.84, 4.91, 15.55], [2.84, 3.01, 15.69], [5.67, 7.02, 15.69], [0.0, 0.9, 15.84], [2.84, 1.11, 15.84], [2.84, 6.02, 17.11], [5.67, 4.01, 17.11], [1.42, 1.0, 17.11], [4.26, 1.0, 17.11], [4.11, 2.91, 17.11], [4.4, 7.12, 17.11], [1.56, 2.91, 17.11], [1.27, 7.12, 17.11], [2.84, 1.11, 18.38], [5.67, 0.9, 18.38], [0.0, 7.02, 18.53], [2.84, 3.01, 18.53], [2.84, 4.91, 18.68], [5.67, 5.12, 18.68], [5.67, 2.01, 19.95], [2.84, 0.0, 19.95], [4.26, 5.01, 19.95], [1.42, 5.01, 19.95], [1.27, 6.92, 19.95], [1.56, 3.11, 19.95], [4.4, 6.92, 19.95], [4.11, 3.11, 19.95], [0.0, 5.12, 21.22], [2.84, 4.91, 21.22], [2.84, 3.01, 21.37], [0.0, 7.02, 21.37], [5.67, 0.9, 21.51], [2.84, 1.11, 21.51], [2.84, 6.02, 22.78], [0.0, 4.01, 22.78], [1.42, 1.0, 22.78], [4.26, 1.0, 22.78], [4.11, 2.91, 22.78], [4.4, 7.12, 22.78], [1.56, 2.91, 22.78], [1.27, 7.12, 22.78], [2.84, 1.11, 24.06], [0.0, 0.9, 24.06], [0.0, 7.02, 24.2], [2.84, 3.01, 24.2], [2.84, 4.91, 24.35], [0.0, 5.12, 24.35], [0.0, 2.01, 25.62], [2.84, 0.0, 25.62], [4.26, 5.01, 25.62], [1.42, 5.01, 25.62], [1.27, 6.92, 25.62], [1.56, 3.11, 25.62], [4.4, 6.92, 25.62], [4.11, 3.11, 25.62], [0.0, 5.12, 26.89], [2.84, 4.91, 26.89], [2.84, 3.01, 27.04], [0.0, 7.02, 27.04], [0.0, 0.9, 27.19], [2.84, 1.11, 27.19], [2.84, 6.02, 28.46], [0.0, 4.01, 28.46], [1.42, 1.0, 28.46], [4.26, 1.0, 28.46], [4.11, 2.91, 28.46], [4.4, 7.12, 28.46], [1.56, 2.91, 28.46], [1.27, 7.12, 28.46], [2.84, 1.11, 29.73], [2.84, 3.01, 29.88], [2.84, 4.91, 30.02], [2.05, 4.96, 50.56], [2.05, 0.65, 50.56], [1.26, 2.8, 49.96], [4.65, 6.82, 50.03], [3.9, 0.69, 49.6], [3.9, 4.92, 49.59], [3.58, 2.8, 49.54], [1.21, 6.82, 49.44], [0.01, 4.34, 48.51], [0.02, 1.27, 48.51], [2.94, 5.22, 47.72], [2.94, 0.38, 47.72], [4.1, 2.8, 47.04], [0.49, 6.81, 46.98], [1.13, 0.78, 46.66], [1.13, 4.82, 46.66], [1.76, 2.8, 46.44], [3.89, 6.81, 46.25], [5.07, 4.35, 45.46], [5.07, 1.26, 45.46], [2.23, 5.27, 44.81], [2.23, 0.34, 44.81], [1.05, 2.8, 43.97], [4.63, 6.82, 43.91], [3.98, 0.8, 43.62], [3.98, 4.81, 43.62], [3.32, 2.8, 43.33], [1.23, 6.82, 43.27], [0.05, 4.35, 42.44], [0.06, 1.25, 42.44], [2.89, 5.27, 41.78], [2.89, 0.34, 41.78], [4.07, 2.8, 40.95], [0.49, 6.82, 40.89], [1.14, 0.8, 40.6], [1.14, 4.81, 40.6], [1.8, 2.8, 40.31], [3.89, 6.82, 40.25], [5.07, 4.35, 39.41], [5.07, 1.26, 39.42], [2.23, 5.27, 38.76], [2.23, 0.34, 38.76], [1.05, 2.8, 37.93], [4.63, 6.82, 37.86], [3.98, 0.8, 37.58], [3.98, 4.81, 37.58], [3.32, 2.8, 37.29], [1.23, 6.82, 37.22], [0.05, 4.35, 36.39], [0.06, 1.25, 36.4], [2.89, 5.28, 35.78], [2.88, 0.35, 35.74], [4.05, 2.8, 34.92], [0.47, 6.82, 34.9], [1.14, 0.77, 34.52], [1.17, 4.82, 34.55], [1.77, 2.79, 34.26], [3.87, 6.83, 34.22], [5.09, 4.34, 33.46], [5.05, 1.25, 33.39], [2.25, 5.39, 32.79], [2.15, 0.31, 32.6], [0.91, 2.73, 31.89], [4.68, 6.85, 31.89], [3.99, 0.77, 31.56], [4.05, 4.85, 31.69], [3.4, 2.82, 31.63], [1.13, 6.69, 30.93], [0.09, 4.44, 30.44], [5.64, 1.07, 30.13]], "relaxed_positions_A": [[0.0, 0.9, 7.04], [0.0, 7.02, 7.18], [0.0, 5.12, 7.33], [0.0, 2.01, 8.6], [2.84, 0.0, 8.6], [4.26, 5.01, 8.6], [1.42, 5.01, 8.6], [1.27, 6.92, 8.6], [1.56, 3.11, 8.6], [4.4, 6.92, 8.6], [4.11, 3.11, 8.6], [0.0, 5.12, 9.87], [2.84, 4.91, 9.87], [2.84, 3.01, 10.02], [0.0, 7.02, 10.02], [0.0, 0.9, 10.17], [2.84, 1.11, 10.17], [2.84, 6.02, 11.44], [0.0, 4.01, 11.44], [1.42, 1.0, 11.44], [4.26, 1.0, 11.44], [4.11, 2.91, 11.44], [4.4, 7.12, 11.44], [1.56, 2.91, 11.44], [1.27, 7.12, 11.44], [2.84, 1.11, 12.71], [0.0, 0.9, 12.71], [5.67, 7.02, 12.86], [2.84, 3.01, 12.86], [2.84, 4.91, 13.0], [0.0, 5.12, 13.0], [0.0, 2.01, 14.27], [2.84, 0.0, 14.27], [4.26, 5.01, 14.27], [1.42, 5.01, 14.27], [1.27, 6.92, 14.27], [1.56, 3.11, 14.27], [4.4, 6.92, 14.27], [4.11, 3.11, 14.27], [5.67, 5.12, 15.55], [2.84, 4.91, 15.55], [2.84, 3.01, 15.69], [5.67, 7.02, 15.69], [0.0, 0.9, 15.84], [2.84, 1.11, 15.84], [2.84, 6.02, 17.11], [5.67, 4.01, 17.11], [1.42, 1.0, 17.11], [4.26, 1.0, 17.11], [4.11, 2.91, 17.11], [4.4, 7.12, 17.11], [1.56, 2.91, 17.11], [1.27, 7.12, 17.11], [2.84, 1.11, 18.38], [5.67, 0.9, 18.38], [0.0, 7.02, 18.53], [2.84, 3.01, 18.53], [2.84, 4.91, 18.68], [5.67, 5.12, 18.68], [5.67, 2.01, 19.95], [2.84, 0.0, 19.95], [4.26, 5.01, 19.95], [1.42, 5.01, 19.95], [1.27, 6.92, 19.95], [1.56, 3.11, 19.95], [4.4, 6.92, 19.95], [4.11, 3.11, 19.95], [0.0, 5.12, 21.22], [2.84, 4.91, 21.22], [2.84, 3.01, 21.37], [0.0, 7.02, 21.37], [5.67, 0.9, 21.51], [2.84, 1.11, 21.51], [2.84, 6.02, 22.78], [0.0, 4.01, 22.78], [1.42, 1.0, 22.78], [4.26, 1.0, 22.78], [4.11, 2.91, 22.78], [4.4, 7.12, 22.78], [1.56, 2.91, 22.78], [1.27, 7.12, 22.78], [2.84, 1.11, 24.06], [0.0, 0.9, 24.06], [0.0, 7.02, 24.2], [2.84, 3.01, 24.2], [2.84, 4.91, 24.35], [0.0, 5.12, 24.35], [0.0, 2.0, 25.63], [2.84, -0.02, 25.62], [4.26, 5.01, 25.62], [1.42, 5.01, 25.62], [1.27, 6.91, 25.62], [1.56, 3.11, 25.6], [4.42, 6.92, 25.65], [4.11, 3.11, 25.6], [0.01, 5.13, 26.92], [2.84, 4.9, 26.85], [2.84, 3.01, 27.0], [0.03, 7.03, 27.09], [0.02, 0.9, 27.21], [2.85, 1.1, 27.18], [2.97, 6.1, 28.33], [-0.01, 4.1, 28.56], [1.4, 1.03, 28.45], [4.3, 1.02, 28.47], [4.15, 2.93, 28.34], [4.46, 7.17, 28.5], [1.5, 2.93, 28.36], [1.37, 7.17, 28.43], [2.84, 1.16, 29.68], [2.83, 3.09, 29.67], [2.62, 4.96, 29.82], [1.88, 5.08, 50.49], [1.87, 0.77, 50.49], [1.08, 2.93, 49.89], [4.47, 6.94, 49.96], [3.72, 0.81, 49.52], [3.72, 5.04, 49.52], [3.41, 2.92, 49.47], [1.03, 6.94, 49.36], [-0.16, 4.47, 48.44], [-0.16, 1.39, 48.44], [2.77, 5.34, 47.65], [2.76, 0.5, 47.65], [3.93, 2.93, 46.97], [0.31, 6.94, 46.91], [0.95, 0.9, 46.59], [0.95, 4.95, 46.59], [1.59, 2.93, 46.36], [3.72, 6.94, 46.17], [4.89, 4.47, 45.39], [4.89, 1.38, 45.39], [2.06, 5.39, 44.73], [2.05, 0.46, 44.73], [0.88, 2.93, 43.9], [4.46, 6.94, 43.84], [3.8, 0.92, 43.55], [3.8, 4.93, 43.55], [3.15, 2.93, 43.26], [1.06, 6.94, 43.2], [-0.12, 4.47, 42.36], [-0.12, 1.38, 42.37], [2.72, 5.39, 41.71], [2.72, 0.46, 41.71], [3.89, 2.93, 40.88], [0.31, 6.94, 40.81], [0.97, 0.92, 40.53], [0.97, 4.93, 40.53], [1.62, 2.93, 40.24], [3.72, 6.94, 40.17], [4.89, 4.47, 39.34], [4.89, 1.38, 39.34], [2.06, 5.39, 38.69], [2.05, 0.46, 38.69], [0.88, 2.93, 37.86], [4.46, 6.94, 37.79], [3.8, 0.92, 37.5], [3.8, 4.93, 37.51], [3.15, 2.93, 37.22], [1.06, 6.94, 37.15], [-0.12, 4.47, 36.32], [-0.12, 1.38, 36.32], [2.71, 5.38, 35.68], [2.72, 0.47, 35.65], [3.87, 2.93, 34.86], [0.29, 6.94, 34.81], [0.97, 0.89, 34.45], [0.97, 4.95, 34.47], [1.59, 2.92, 34.18], [3.69, 6.93, 34.16], [4.89, 4.46, 33.36], [4.9, 1.42, 33.29], [2.04, 5.48, 32.68], [1.95, 0.45, 32.53], [0.76, 2.88, 31.86], [4.49, 6.97, 31.81], [3.81, 0.88, 31.53], [3.81, 5.0, 31.57], [3.22, 2.95, 31.48], [0.94, 6.83, 30.79], [-0.08, 4.6, 30.43], [5.62, 1.14, 29.98]], "largest_force_eV_per_A": 0.07}, "notes_on_the_results": {"warnings": ["Alone, the slab of Co₃O₄ has states deep in its gap, as a face that isn't fully reconstructed does. Its bare levels, the dipole and the work may therefore be far from a real surface's, and so may the line-up where the crystals hardly bond."]}, "run_times": ["structure search with the learned potential PET-MAD and D3 (182 atoms): 434 s on 16 vCPUs (AMD EPYC).", "r²SCAN+rVV10 potentials and edges of a bulk crystal in our DFT code, 2 runs (14 to 20 atoms): 13 to 15 s each on 16 vCPUs (AMD EPYC).", "HSE06 band edges of a bulk crystal in our DFT code (14 atoms): 31 s on 16 vCPUs (AMD EPYC).", "HSE06 band edges of a bulk crystal in our DFT code (20 atoms): 16 s on 60 vCPUs (AMD EPYC).", "r²SCAN+rVV10 relaxation of a slab in our DFT code, 5 runs (70 to 182 atoms): 55 to 4,805 s each on 16 vCPUs (AMD EPYC, Intel Xeon).", "r²SCAN+rVV10 single point of a slab in our DFT code (182 atoms): 849 s on 60 vCPUs (Intel Xeon).", "r²SCAN+rVV10 single point of a slab in our DFT code, 2 runs (70 to 112 atoms): 68 to 987 s each on 16 vCPUs (AMD EPYC, Intel Xeon)."]}